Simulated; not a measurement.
{"material": "Pnma PtSi(100) on P3₁21 GeO₂(10-10)", "family": "metals on semiconductors and insulators", "design": {"substrate": "GeO2 P3_121", "film": "PtSi", "fit": 1}, "method": "One abrupt interface between two stoichiometric slabs in vacuum, at 0 K, with the film strained to the substrate. Indices are on the axes of each space group's standard setting. Each crystal was relaxed beforehand in r²SCAN+rVV10 in VASP. The learned potential PET-MAD ranked its faces and endings, and with D3 chose the arrangement, and but for magnetic metals and some other magnets set the film's thinning and inner displacements and each slab's far face, which DFT holds as they are. r²SCAN+rVV10 in our DFT code (PAW, 480 eV, dipole correction) relaxed up to 6 Å on each side of the interface, and the same atoms of each slab alone, for up to three pairs of endings. The values are those of the pair whose joined cell has the lowest energy in that DFT, once their unlike far faces are allowed for. The joined cells have the same atoms, and what one far face costs more than another is taken from single points of the same method, on slabs as wide as one repeat of the ending, which have those far faces, as the potential relaxed them, under the same top. Band edges are those of the unstrained bulk crystals in HSE06, plus any spin–orbit shift, lined up by the atoms' potentials in each slab's middle, and followed to the interface along any field there. The spin–orbit shifts of GeO₂ are from r²SCAN in VASP.", "check_against_measurements": {"summary": "The barriers were compared with published measurements on 249 pairs, whatever face was measured and with a pair's two barriers related by its measured gap, and were 0.45 eV off for electrons and 0.53 for holes (root mean square), with the largest misses on wide gaps. Their differences between two substrates under one metal beat predicting none, though for electrons only narrowly without the gaps of over 5 eV, but those between two metals on one substrate didn't: they were 0.44 eV off against 0.38, though 70% of those measured at 0.2 eV or more had the right sign. The works were compared with those of 62 pairs, mostly from liquid drops on ceramics or glass and then raised by 28% (the median by which the solid metals' calculated surface energies exceed their liquids' measured surface tensions), and were 0.76 J/m² too high on average, most of all on nitrides, SiC and diamond, and their differences were worse than predicting none (1.04 against 0.54 J/m²). The dipole is unchecked. Where two metals' barriers were calculated to differ by 0.65 eV or more, the measured difference was typically a third of that, so a ranking of metals is the calculation's, and may not hold in real contacts. The 25 electron barriers that were calculated at 0.6 eV or less, with 1.5 eV or more for holes, were 0.5 eV too low on average. About a fifth of the library was added after this comparison: most of its magnets, ordered alloys and semimetals, every crystal of over 24 atoms, and those with Pr, Nd or a noble gas. Eleven electron barriers with those metals, seven of them Cr's, were then 0.77 eV off, or 0.43 without Cr on BN, which was 2.2 eV too low. Three more were stopped unfinished.", "properties": {"electron barrier": {"bar": "missed, with an error in a change of substrate of 0.63 eV, against a bar of 0.40 and 1.31 for predicting no change", "least_change_taken_as_resolved": "0.65 eV"}, "hole barrier": {"bar": "missed, with an error in a change of substrate of 0.80 eV, against a bar of 0.40 and 1.71 for predicting no change", "least_change_taken_as_resolved": "0.8 eV"}}, "failed": {"a barrier's change between two metals on one substrate": "an error of 0.44 eV, against a bar of 0.40 and 0.38 for predicting no change", "work of separation": "an error in a change of 1.04 J/m², against a bar of 0.45 and 0.54 for predicting no change"}}, "known_limit": "Against measurements of liquid metals on crystals with a gap, this method's works of separation did worse than predicting no change. They are those of ideal, clean faces, and can be many times the measured ones, above all on diamond, SiC and nitrides.", "warnings": ["Nothing tests how far the two crystals would react in time, or whether this interface could be grown. Other faces, endings or oxygen contents can give very different values."], "caution": "Some of these results are doubtful; see the notes after them.", "substrate": {"formula": "GeO2", "space_group": "P3_121", "lattice_lengths_A": [4.927, 4.927, 5.651], "face": "(10-10)", "cells_in_the_ending": 1, "outer_planes_before_relaxing": "O, Ge at 0.4 Å, O at 0.7 Å, O at 1.7 Å", "on_the_relaxed_bare_face": "each element's outermost atom lies at a depth of 0.0 Å for O and 0.9 Å for Ge", "hse06_gap_eV": 5.43, "r2scan_rvv10_gap_without_spin_orbit_coupling_eV": 4.14, "spin_orbit_coupling_included": true, "bare_ionisation_energy_eV": 9.7, "bare_electron_affinity_eV": 4.27}, "film": {"formula": "PtSi", "space_group": "Pnma", "lattice_lengths_A": [5.611, 3.606, 5.932], "face": "(100)", "cells_in_the_ending": 1, "outer_planes_before_relaxing": "Si, Pt₂ at 1.0 Å, Si at 2.0 Å, Si at 2.8 Å", "on_the_relaxed_bare_face": "each element's outermost atom lies at a depth of 0.0 Å for Si and 0.8 Å for Pt", "note": "The lattice lengths are the unstrained crystal's, and the bare levels the strained film's.", "bare_work_function_eV": 5.07}, "fit": "4 cells of PtSi(100) on 3 of GeO₂(10-10), with [001] along [0001], in 83.5 Å² and 215 atoms; the film is strained by +2.5% and −4.7% in the plane and +1.2% along its normal", "values": {"electron_barrier_eV": 1.37, "hole_barrier_eV": 4.07, "work_of_separation_J_per_m2": 1.89, "shortest_distance_across_A": 1.64, "interface_dipole_eV": -0.57}, "standard_errors": {}, "definitions": {"electron_barrier_eV": "The substrate's conduction edge less the Fermi level.", "hole_barrier_eV": "The Fermi level less the substrate's valence edge.", "work_of_separation_J_per_m2": "The energy to part the interface into two relaxed slabs, with the film still strained.", "shortest_distance_across_A": "The shortest distance between an atom of the substrate and one of the film.", "interface_dipole_eV": "How far joining raises the film's levels against the substrate's, from where a common vacuum level puts them."}, "search": ["the learned potential PET-MAD, with D3's dispersion, relaxed 32 placings of 2 pairs of endings, and has a work of separation of 1.83 J/m² for this one", "GeO₂ ends, before relaxing and in one cell of its face, in O, Ge at 0.4 Å, O at 0.7 Å, O at 1.7 Å", "PtSi ends, before relaxing and in one cell of its face, in Si, Pt₂ at 1.0 Å, Si at 2.0 Å, Si at 2.8 Å"], "other_endings": null, "bonding": "shortest distance across 1.64 Å (Si–O, the film's atom first); contacts within 1.17 times their covalent radii and 0.7 Å of both atoms' shortest: Si–O 6.0 per nm² at 1.64–1.78 Å, Pt–Ge 3.6 per nm² at 2.42–2.49 Å", "structure": {"cell_A": [[0.0, 5.651, 0.0], [-14.782, 0.0, 0.0], [0.0, 0.0, 48.0]], "symbols": "O O Ge Ge O O O Ge O O O Ge Ge O O O Ge O O O Ge Ge O O O Ge O O O Ge Ge O O O Ge O O O Ge Ge O O O Ge O O O Ge Ge O O O Ge O O O Ge Ge O O O Ge O O O Ge Ge O O O Ge O O O Ge Ge O O O Ge O O O Ge Ge O O O Ge O O O Ge Ge O O O Ge O O O Ge Ge O O O Ge O O O Ge Ge O O O Ge O O O Ge Ge O O O Ge O O O Ge Ge O O O Ge O Si Pt Pt Si Si Pt Pt Si Si Pt Pt Si Si Pt Pt Si Si Pt Pt Si Si Pt Pt Si Si Pt Pt Si Si Pt Pt Si Si Pt Pt Si Si Pt Pt Si Si Pt Pt Si Si Pt Pt Si Si Pt Pt Si Si Pt Pt Si Si Pt Pt Si Si Pt Pt Si Si Pt Pt Si Si Pt Pt Si Si Pt Pt Si Si Pt Pt Si", "substrate_atoms": 135, "positions_from_the_learned_potential_A": [[-8.57, 1.76, 6.64], [-7.98, 4.44, 7.05], [-6.49, 4.08, 7.78], [-8.73, 0.38, 7.52], [-5.45, 5.41, 7.9], [-6.06, 2.59, 8.48], [-8.03, 0.46, 9.2], [-7.14, 1.86, 9.69], [-8.13, 3.27, 10.06], [-6.1, 1.38, 11.0], [-5.48, 4.26, 11.36], [-8.76, 3.77, 11.61], [-6.29, 0.0, 12.06], [-7.95, 5.16, 12.29], [-8.56, 2.37, 12.65], [-5.66, 0.49, 13.61], [-9.59, 1.88, 13.97], [-5.66, 3.28, 14.32], [-8.56, 1.4, 15.28], [-7.95, 4.26, 15.64], [-6.29, 3.77, 15.87], [-8.75, 0.0, 16.33], [-5.49, 5.16, 16.56], [-6.1, 2.37, 16.91], [-8.13, 0.49, 17.88], [-7.13, 1.88, 18.23], [-8.13, 3.28, 18.58], [-6.1, 1.4, 19.55], [-5.49, 4.26, 19.9], [-8.75, 3.77, 20.14], [-6.29, 0.0, 20.59], [-7.95, 5.16, 20.83], [-8.56, 2.37, 21.18], [-5.64, 0.46, 22.15], [-9.62, 1.88, 22.45], [-5.68, 3.18, 23.0], [-8.62, 1.46, 23.82], [-7.89, 4.34, 24.02], [-6.32, 3.72, 24.52], [-8.85, 5.62, 24.66], [-5.45, 5.08, 25.19], [-6.44, 2.45, 25.76], [-8.43, 0.55, 26.33], [-7.7, 2.22, 26.99], [-8.68, 3.68, 26.63], [-3.64, 1.76, 6.64], [-3.05, 4.44, 7.05], [-1.57, 4.08, 7.78], [-3.81, 0.38, 7.52], [-0.53, 5.41, 7.9], [-1.14, 2.59, 8.48], [-3.1, 0.46, 9.2], [-2.22, 1.86, 9.69], [-3.2, 3.27, 10.06], [-1.17, 1.38, 11.0], [-0.55, 4.26, 11.36], [-3.83, 3.77, 11.61], [-1.36, 0.0, 12.06], [-3.02, 5.16, 12.29], [-3.63, 2.37, 12.65], [-0.74, 0.49, 13.61], [-4.66, 1.88, 13.97], [-0.74, 3.28, 14.32], [-3.63, 1.4, 15.28], [-3.02, 4.26, 15.64], [-1.36, 3.77, 15.87], [-3.83, 0.0, 16.33], [-0.56, 5.16, 16.56], [-1.17, 2.37, 16.91], [-3.2, 0.49, 17.88], [-2.2, 1.88, 18.23], [-3.2, 3.28, 18.58], [-1.17, 1.4, 19.55], [-0.56, 4.26, 19.9], [-3.83, 3.77, 20.14], [-1.36, 0.0, 20.59], [-3.02, 5.16, 20.83], [-3.63, 2.37, 21.18], [-0.71, 0.48, 22.15], [-4.65, 1.85, 22.5], [-0.71, 3.26, 22.94], [-3.67, 1.4, 23.87], [-2.95, 4.31, 24.13], [-1.33, 3.78, 24.48], [-3.8, 5.63, 24.88], [-0.47, 5.16, 25.18], [-1.24, 2.48, 25.65], [-3.1, 0.45, 26.4], [-2.36, 1.97, 26.93], [-3.74, 3.18, 26.79], [-13.5, 1.76, 6.64], [-12.9, 4.44, 7.05], [-11.42, 4.08, 7.78], [-13.66, 0.38, 7.52], [-10.38, 5.41, 7.9], [-10.99, 2.59, 8.48], [-12.96, 0.46, 9.2], [-12.07, 1.86, 9.69], [-13.06, 3.27, 10.06], [-11.03, 1.38, 11.0], [-10.41, 4.26, 11.36], [-13.68, 3.77, 11.61], [-11.22, 0.0, 12.06], [-12.88, 5.16, 12.29], [-13.49, 2.37, 12.65], [-10.59, 0.49, 13.61], [-14.52, 1.88, 13.97], [-10.59, 3.28, 14.32], [-13.49, 1.4, 15.28], [-12.88, 4.26, 15.64], [-11.22, 3.77, 15.87], [-13.68, 0.0, 16.33], [-10.41, 5.16, 16.56], [-11.02, 2.37, 16.91], [-13.06, 0.49, 17.88], [-12.06, 1.88, 18.23], [-13.06, 3.28, 18.58], [-11.02, 1.4, 19.55], [-10.41, 4.26, 19.9], [-13.68, 3.77, 20.14], [-11.22, 0.0, 20.59], [-12.88, 5.16, 20.83], [-13.49, 2.37, 21.18], [-10.56, 0.45, 22.15], [-14.51, 1.88, 22.5], [-10.66, 3.22, 22.81], [-13.49, 1.44, 23.87], [-12.88, 4.28, 24.03], [-11.28, 3.69, 24.36], [-13.62, 5.64, 24.82], [-10.49, 5.14, 24.95], [-11.05, 2.35, 25.49], [-12.87, 0.59, 26.4], [-12.0, 2.25, 26.98], [-12.84, 3.81, 26.76], [-6.84, 2.89, 41.36], [-8.69, 1.67, 40.57], [-6.84, 5.12, 40.47], [-8.69, 3.93, 39.66], [-6.84, 1.14, 38.72], [-8.69, 2.42, 37.73], [-6.84, 4.56, 37.62], [-8.69, 0.16, 36.76], [-6.83, 2.94, 35.84], [-8.68, 1.69, 34.9], [-6.83, 5.2, 34.82], [-8.68, 3.95, 33.89], [-6.89, 1.1, 32.97], [-8.74, 2.36, 32.06], [-6.89, 4.5, 31.97], [-8.73, 0.11, 31.05], [-6.77, 3.41, 29.88], [-8.24, 1.69, 29.31], [-6.35, 5.27, 28.55], [-8.52, 5.0, 27.61], [-10.54, 2.89, 41.36], [-12.39, 1.67, 40.57], [-10.54, 5.12, 40.47], [-12.38, 3.93, 39.66], [-10.53, 1.14, 38.72], [-12.38, 2.42, 37.73], [-10.54, 4.56, 37.62], [-12.38, 0.16, 36.76], [-10.53, 2.94, 35.84], [-12.38, 1.69, 34.9], [-10.53, 5.2, 34.82], [-12.38, 3.95, 33.89], [-10.55, 1.07, 32.95], [-12.43, 2.34, 32.09], [-10.58, 4.47, 31.9], [-12.39, 0.11, 31.08], [-10.19, 3.05, 29.8], [-12.13, 1.75, 29.34], [-10.34, 5.28, 29.03], [-12.48, 5.12, 27.7], [-14.24, 2.89, 41.36], [-1.3, 1.67, 40.57], [-14.23, 5.12, 40.47], [-1.3, 3.93, 39.66], [-14.23, 1.14, 38.72], [-1.29, 2.42, 37.73], [-14.23, 4.56, 37.62], [-1.3, 0.16, 36.76], [-14.22, 2.94, 35.84], [-1.29, 1.69, 34.9], [-14.22, 5.2, 34.82], [-1.29, 3.95, 33.89], [-14.26, 1.11, 32.98], [-1.32, 2.34, 32.04], [-14.29, 4.5, 32.04], [-1.33, 0.15, 30.99], [-14.04, 3.0, 30.03], [-1.35, 1.92, 29.2], [-14.15, 5.33, 29.34], [-1.26, 4.25, 28.58], [-3.15, 2.89, 41.36], [-5.0, 1.67, 40.57], [-3.15, 5.12, 40.47], [-4.99, 3.93, 39.66], [-3.14, 1.14, 38.72], [-4.99, 2.42, 37.73], [-3.15, 4.56, 37.62], [-4.99, 0.16, 36.76], [-3.14, 2.94, 35.84], [-4.99, 1.69, 34.9], [-3.14, 5.2, 34.82], [-4.98, 3.95, 33.89], [-3.15, 1.12, 33.0], [-5.01, 2.35, 32.17], [-3.14, 4.51, 32.09], [-5.02, 0.09, 31.1], [-3.21, 3.02, 30.19], [-5.08, 1.86, 29.44], [-3.24, 5.28, 29.29], [-4.62, 3.74, 28.04]], "relaxed_positions_A": [[-8.57, 1.76, 6.64], [-7.98, 4.44, 7.05], [-6.49, 4.08, 7.78], [-8.73, 0.38, 7.52], [-5.45, 5.41, 7.9], [-6.06, 2.59, 8.48], [-8.03, 0.46, 9.2], [-7.14, 1.86, 9.69], [-8.13, 3.27, 10.06], [-6.1, 1.38, 11.0], [-5.48, 4.26, 11.36], [-8.76, 3.77, 11.61], [-6.29, 0.0, 12.06], [-7.95, 5.16, 12.29], [-8.56, 2.37, 12.65], [-5.66, 0.49, 13.61], [-9.59, 1.88, 13.97], [-5.66, 3.28, 14.32], [-8.56, 1.4, 15.28], [-7.95, 4.26, 15.64], [-6.29, 3.77, 15.87], [-8.75, 0.0, 16.33], [-5.49, 5.16, 16.56], [-6.1, 2.37, 16.91], [-8.13, 0.49, 17.88], [-7.13, 1.88, 18.23], [-8.13, 3.28, 18.58], [-6.1, 1.4, 19.55], [-5.49, 4.26, 19.9], [-8.75, 3.77, 20.14], [-6.29, 0.0, 20.59], [-7.95, 5.16, 20.83], [-8.56, 2.37, 21.18], [-5.63, 0.47, 22.13], [-9.61, 1.88, 22.46], [-5.69, 3.17, 23.0], [-8.6, 1.45, 23.81], [-7.88, 4.37, 23.98], [-6.33, 3.72, 24.52], [-8.84, 5.62, 24.69], [-5.44, 5.11, 25.14], [-6.48, 2.48, 25.76], [-8.44, 0.6, 26.33], [-7.76, 2.31, 27.0], [-8.69, 3.79, 26.57], [-3.64, 1.76, 6.64], [-3.05, 4.44, 7.05], [-1.57, 4.08, 7.78], [-3.81, 0.38, 7.52], [-0.53, 5.41, 7.9], [-1.14, 2.59, 8.48], [-3.1, 0.46, 9.2], [-2.22, 1.86, 9.69], [-3.2, 3.27, 10.06], [-1.17, 1.38, 11.0], [-0.55, 4.26, 11.36], [-3.83, 3.77, 11.61], [-1.36, 0.0, 12.06], [-3.02, 5.16, 12.29], [-3.63, 2.37, 12.65], [-0.74, 0.49, 13.61], [-4.66, 1.88, 13.97], [-0.74, 3.28, 14.32], [-3.63, 1.4, 15.28], [-3.02, 4.26, 15.64], [-1.36, 3.77, 15.87], [-3.83, 0.0, 16.33], [-0.56, 5.16, 16.56], [-1.17, 2.37, 16.91], [-3.2, 0.49, 17.88], [-2.2, 1.88, 18.23], [-3.2, 3.28, 18.58], [-1.17, 1.4, 19.55], [-0.56, 4.26, 19.9], [-3.83, 3.77, 20.14], [-1.36, 0.0, 20.59], [-3.02, 5.16, 20.83], [-3.63, 2.37, 21.18], [-0.71, 0.48, 22.14], [-4.65, 1.86, 22.52], [-0.72, 3.25, 22.93], [-3.65, 1.39, 23.85], [-2.95, 4.31, 24.08], [-1.34, 3.77, 24.48], [-3.79, 5.62, 24.86], [-0.47, 5.16, 25.14], [-1.24, 2.49, 25.65], [-3.05, 0.43, 26.36], [-2.37, 1.96, 26.94], [-3.74, 3.16, 26.71], [-13.5, 1.76, 6.64], [-12.9, 4.44, 7.05], [-11.42, 4.08, 7.78], [-13.66, 0.38, 7.52], [-10.38, 5.41, 7.9], [-10.99, 2.59, 8.48], [-12.96, 0.46, 9.2], [-12.07, 1.86, 9.69], [-13.06, 3.27, 10.06], [-11.03, 1.38, 11.0], [-10.41, 4.26, 11.36], [-13.68, 3.77, 11.61], [-11.22, 0.0, 12.06], [-12.88, 5.16, 12.29], [-13.49, 2.37, 12.65], [-10.59, 0.49, 13.61], [-14.52, 1.88, 13.97], [-10.59, 3.28, 14.32], [-13.49, 1.4, 15.28], [-12.88, 4.26, 15.64], [-11.22, 3.77, 15.87], [-13.68, 0.0, 16.33], [-10.41, 5.16, 16.56], [-11.02, 2.37, 16.91], [-13.06, 0.49, 17.88], [-12.06, 1.88, 18.23], [-13.06, 3.28, 18.58], [-11.02, 1.4, 19.55], [-10.41, 4.26, 19.9], [-13.68, 3.77, 20.14], [-11.22, 0.0, 20.59], [-12.88, 5.16, 20.83], [-13.49, 2.37, 21.18], [-10.56, 0.46, 22.13], [-14.51, 1.88, 22.51], [-10.66, 3.22, 22.81], [-13.48, 1.43, 23.86], [-12.87, 4.29, 23.98], [-11.28, 3.69, 24.37], [-13.61, 5.63, 24.82], [-10.5, 5.16, 24.91], [-11.02, 2.35, 25.48], [-12.86, 0.59, 26.38], [-12.0, 2.26, 26.97], [-12.81, 3.83, 26.68], [-6.82, 2.9, 41.34], [-8.67, 1.68, 40.56], [-6.81, 5.12, 40.46], [-8.66, 3.93, 39.64], [-6.81, 1.14, 38.7], [-8.66, 2.42, 37.72], [-6.81, 4.56, 37.61], [-8.66, 0.16, 36.75], [-6.81, 2.94, 35.83], [-8.65, 1.7, 34.89], [-6.8, 5.2, 34.81], [-8.65, 3.96, 33.87], [-6.85, 1.09, 32.94], [-8.71, 2.33, 32.09], [-6.87, 4.47, 31.95], [-8.7, 0.11, 31.02], [-6.76, 3.39, 29.85], [-8.29, 1.74, 29.31], [-6.31, 5.23, 28.52], [-8.52, 5.07, 27.63], [-10.51, 2.9, 41.34], [-12.36, 1.68, 40.56], [-10.51, 5.12, 40.46], [-12.36, 3.93, 39.64], [-10.5, 1.14, 38.7], [-12.35, 2.42, 37.72], [-10.51, 4.56, 37.61], [-12.36, 0.16, 36.75], [-10.5, 2.94, 35.83], [-12.35, 1.7, 34.89], [-10.5, 5.2, 34.81], [-12.35, 3.96, 33.87], [-10.53, 1.06, 32.92], [-12.4, 2.32, 32.1], [-10.55, 4.45, 31.9], [-12.36, 0.11, 31.05], [-10.22, 3.09, 29.78], [-12.14, 1.8, 29.34], [-10.38, 5.29, 28.99], [-12.47, 5.1, 27.69], [-14.21, 2.9, 41.34], [-1.27, 1.68, 40.56], [-14.21, 5.12, 40.46], [-1.27, 3.93, 39.64], [-14.2, 1.14, 38.7], [-1.27, 2.42, 37.72], [-14.21, 4.56, 37.61], [-1.27, 0.16, 36.75], [-14.2, 2.94, 35.83], [-1.26, 1.7, 34.89], [-14.2, 5.2, 34.81], [-1.26, 3.96, 33.87], [-14.23, 1.09, 32.96], [-1.29, 2.32, 32.07], [-14.27, 4.49, 32.01], [-1.32, 0.15, 30.97], [-14.08, 3.01, 29.97], [-1.36, 1.93, 29.22], [-14.1, 5.32, 29.32], [-1.23, 4.29, 28.54], [-3.12, 2.9, 41.34], [-4.97, 1.68, 40.56], [-3.12, 5.12, 40.46], [-4.97, 3.93, 39.64], [-3.11, 1.14, 38.7], [-4.96, 2.42, 37.72], [-3.12, 4.56, 37.61], [-4.97, 0.16, 36.75], [-3.11, 2.94, 35.83], [-4.96, 1.7, 34.89], [-3.11, 5.2, 34.81], [-4.96, 3.96, 33.87], [-3.11, 1.09, 32.98], [-4.96, 2.33, 32.17], [-3.11, 4.49, 32.08], [-5.01, 0.08, 31.09], [-3.23, 3.0, 30.19], [-5.09, 1.83, 29.43], [-3.24, 5.21, 29.29], [-4.61, 3.68, 27.99]], "largest_force_eV_per_A": 0.075}, "notes_on_the_results": {"warnings": ["Alone, the slab of GeO₂ has states deep in its gap, as a face that isn't fully reconstructed does. Its bare levels, the dipole and the work may therefore be far from a real surface's, and so may the line-up where the crystals hardly bond.", "The joined cell has rearranged, moving an atom of Si in PtSi by 1.3 Å, and another search could end elsewhere.", "Alone, the slab of GeO₂ has rearranged, moving an atom of Ge by 1.6 Å. Its bare levels are that slab's, and the work is measured against it.", "The comparison with measurements ranked the pairs of endings by their works of separation less the learned potential's costs of cutting their faces, and wasn't repeated with this ranking."], "why_null": "Values of other_endings that aren't known to be sound are left out."}, "run_times": ["structure search with the learned potential PET-MAD and D3 (215 atoms): 579 s on 16 vCPUs (AMD EPYC).", "r²SCAN+rVV10 potentials and edges of a bulk crystal in our DFT code (9 atoms): 4 s on 16 vCPUs (AMD EPYC).", "HSE06 band edges of a bulk crystal in our DFT code (9 atoms): 9 s on 16 vCPUs (AMD EPYC).", "r²SCAN+rVV10 relaxation of a slab in our DFT code, 5 runs (80 to 215 atoms): 161 to 1,538 s each on 16 vCPUs (AMD EPYC, Intel Xeon).", "r²SCAN+rVV10 single point of a slab in our DFT code, 5 runs (80 to 215 atoms): 62 to 406 s each on 16 vCPUs (AMD EPYC, Intel Xeon).", "r²SCAN+rVV10 single points of two or three slabs that differ in their far faces, for the ranking, in our DFT code (45 to 54 atoms): 182 s on 16 vCPUs (Intel Xeon).", "HSE06 band edges of GeO₂, at listed points and over the zone, in our DFT code (9 atoms): 12 s on 16 vCPUs (Intel Xeon)."]}